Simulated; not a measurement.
{"formula": "Ba3PdGa2", "space_group": "C2/c", "property": "plasma frequency and Fermi velocity", "method": {"name": "r²SCAN", "program": "The DFT code and BoltzTraP2 26.3.1", "known_error": "In our tests on 28 metals, its plasma frequencies missed the measured ones by 13% in the median and were mostly too high, most of all in the magnets Fe and FeSn, at 1.7 and 2.6 times the measured."}, "notes": ["BoltzTraP2 interpolated the bands from 9380 irreducible k-points. The sums over the Fermi surface are at 300 K, without spin–orbit coupling. The plasma frequency is Drude's, unscreened. All electrons are taken to have one mean free path λ, which isn't calculated. Correlations that make electrons heavier are left out."], "values": {"plasma_frequency_eV": 1.86, "rms_fermi_velocity_1e5_m_per_s": 3.12, "resistivity_times_mean_free_path_1e-16_ohm_m2": 47.4, "lowest_plasma_frequency_eV": 1.29, "highest_plasma_frequency_eV": 2.64, "resistivity_times_mean_free_path_along_best_axis_1e-16_ohm_m2": 25.3, "resistivity_times_mean_free_path_along_worst_axis_1e-16_ohm_m2": 87.8}, "structure": {"cell": {"a": 10.732, "b": 11.032, "c": 7.062, "beta": 104.57}, "sites": [["Ba", "4e", 0, 0.0896, 0.25], ["Ba", "8f", 0.1589, 0.3932, 0.0604], ["Pd", "4e", 0, 0.7911, 0.25], ["Ga", "8f", 0.1692, 0.2891, 0.584]], "relaxed_in": "r²SCAN", "starting_structure": "a guess, made by putting other elements into another crystal's structure, and relaxing or resizing it with learned potentials"}, "ground_state": {"method": "r²SCAN", "program": "dft", "energy_above_hull_meV_per_atom": 15, "magnetic_order": "none"}, "notes_on_the_results": {"notes": ["The plasma frequency is 2.64 eV at 4° from [10−1], 1.32 at 20° from [101] and 1.29 along b, with a root mean square of 1.86. On their own k-mesh, these sums have 0.46 states per eV and atom at the Fermi level.", "The resistivity times λ is 25.3 × 10⁻¹⁶ Ω m² at 5° from [10−1], 81.2 at 19° from [101] and 87.8 along b, with a harmonic mean of 47.4."]}, "run_times": {"this_property": ["r²SCAN single point with band energies, 17 runs (12 atoms, 120 k-points): from 16 s (bands at 60 k-points) to 1.8 min (bands at 1,563 k-points) on 16 vCPUs, summing to 17 min.", "BoltzTraP2, band interpolation and Boltzmann transport, 5 runs (12 atoms): from 3 s (7 bands, 60 irreducible k-points) to 66 s (8 bands, 3,044 irreducible k-points) on 4 vCPUs (AMD EPYC), summing to 84 s.", "BoltzTraP2, band interpolation and Boltzmann transport (12 atoms, 8 bands, 9,380 irreducible k-points): 4.7 min on 32 vCPUs (AMD EPYC).", "Together these used 7.2 vCPU-hours."]}}